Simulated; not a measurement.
{"formula": "K2YIO6", "space_group": "Fm-3m", "property": "effective masses", "method": {"name": "r²SCAN without spin–orbit coupling or phonons, as the bare bands' conductivity masses, averaged over each edge's carriers at 300 K", "program": "The DFT code and BoltzTraP2 26.3.1", "known_error": "In our tests against HSE06 with spin–orbit coupling, r²SCAN's mean masses were 8% off for the electrons of 12 semiconductors and 13% off for the holes of nine, which were mostly too light."}, "notes": ["The distance to the next band is the least at one k-point, among the states within 0.1 eV of the edge.", "The remaining notes are on the crystal's structure and ground state.", "The gap in r²SCAN is typically 20 to 30% too narrow, by our tests."], "values": {"electron_mass_mₑ": 0.57, "electron_density_of_states_mass_mₑ": 1.2, "effective_density_of_conduction_states_at_300_K_per_cm3": 3.2e+19, "conduction_bottom_at": "X", "distance_to_the_next_conduction_band_eV": 3.25, "hole_mass_mₑ": 2.4, "hole_density_of_states_mass_mₑ": 9.1, "effective_density_of_valence_states_at_300_K_per_cm3": 6.9e+20, "valence_top_at": "Γ", "distance_to_the_next_valence_band_eV": 0.0}, "structure": {"cell": {"a": 8.226}, "sites": [["K", "8c", 0.25, 0.25, 0.25], ["Y", "4a", 0, 0, 0], ["I", "4b", 0.5, 0.5, 0.5], ["O", "24e", 0.2717, 0, 0]], "relaxed_in": "r²SCAN", "starting_structure": "a guess, made by putting other elements into another crystal's structure, and relaxing or resizing it with learned potentials"}, "ground_state": {"method": "r²SCAN", "program": "dft", "energy_above_hull_meV_per_atom": 0, "magnetic_order": "none"}, "notes_on_the_results": {"notes": ["Three bands meet at the valence top, to within 5 meV."]}, "run_times": {"this_property": ["r²SCAN single point with band energies, 2 runs (10 atoms, 4×4×4 k-mesh): 4 s (bands at 20 k-points) and 9 s (bands at 116 k-points) on 4 vCPUs (AMD EPYC).", "r²SCAN single point with band energies, 3 runs (10 atoms, 4×4×4 k-mesh): from 5 s (bands at 184 k-points) to 8 s (bands at 320 k-points) on 16 vCPUs (AMD EPYC), summing to 20 s.", "BoltzTraP2, band interpolation and Boltzmann transport (10 atoms, 4 bands, 288 irreducible k-points): 6 s on 4 vCPUs (Intel Xeon).", "Together these used 6.6 vCPU-minutes."]}}